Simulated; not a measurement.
{"series": "Reactions at a model of a K centre, which is a threefold Si with an unpaired electron (silicon nitride, as Si(NH2)3): abstraction", "what_changes": "the molecule", "about": "These values are gathered from the members' own records, and the series may have further members that aren't given here. A pair of members is compared in the methods that have both. The methods disagree on it if two put it in opposite orders, each by more than any stated margin, and it's otherwise too close to tell if one is within that margin. Signs are counted likewise. A percentage is null where the mean size is within the margin. Agreement between methods doesn't show that they're right.", "quantities": [{"quantity": "the reaction's enthalpy at 298 K, in kJ/mol", "methods_and_checks": ["Single points in def2-TZVPD in PySCF, on ωB97X-D3(BJ) structures (or in a few cases ωB97X-V's) that the learned potential OrbMol-v2 proposed, with harmonic thermal terms. Each is one reaction of free molecules in the gas, which was listed by rule, and the pair may react faster in another way. Against measurements on small molecules, ωB97M-V missed three of our five marks. Its reaction enthalpies are off by 7 kJ/mol on average (8%) in 27 cases with no transition metal, which passed, and by 20 (24%) in 14 with one, which missed. Its 16 rates of abstraction are off threefold on average, which passed. Its 12 other rates are off twentyfold, and their changes between like cases by 106%, which missed. The worst are its only two of transition metals: Ti(NMe2)4 with NH3 is ten million times too slow, for no known reason, and Fe(CO)4 with H2, which changes spin, 20,000 times too fast. Its 20 activation energies are off by 7 kJ/mol (42%), which missed. In that order CCSD(T), which lacks that Ti case, is off by 6%, 16%, elevenfold, eightfold and 21%. Four more cases have no calculated rate. Nearly all the rates are of silanes and germanes, and none is of Mo, W, Ru, Rh or Ir, nor of an exchange between centres, a silylation, an addition to an oxo or a transfer of O. The second reactant is a small molecule that stands for one site of a surface, and its other groups only cap the bonds that would go on into the solid. It's free in the gas, so it lacks the solid's stiffness, crowding and neighbouring sites, and a cap that bends round and binds can set a value or a trend. Each molecule is taken as a monomer, though some dimerise, as many of Al's do. No site's model was checked against a measurement on a surface. So a small difference between two sites may be chance."], "members": [{"member": "HCl + Si(NH2)3 → H + SiCl(NH2)3", "ωB97M-V": -78.2, "PW6B95-D3(BJ)": -66.3, "PBE0-D3(BJ)": -67.0, "r²SCAN-D4": -61.2}, {"member": "HF + Si(NH2)3 → H + SiF(NH2)3", "ωB97M-V": -130.2, "PW6B95-D3(BJ)": -117.9, "PBE0-D3(BJ)": -111.9, "r²SCAN-D4": -115.3}, {"member": "HfCl4 + Si(NH2)3 → HfCl3 + SiCl(NH2)3", "note": "The pair has a bound form at -148 kJ/mol in ωB97M-V, far under both the free reactants and the products. Unless only a cap holds that, the molecule may stay on the site instead, or react in another way. Its own record has other doubts.", "ωB97M-V": -11.8, "PW6B95-D3(BJ)": 3.8, "PBE0-D3(BJ)": 4.5, "r²SCAN-D4": 10.4}, {"member": "HfCp2Cl2 + Si(NH2)3 → HfCp2Cl + SiCl(NH2)3 (Cp is cyclopentadienyl, C5H5)", "note": "Its own record has doubts.", "ωB97M-V": -54.7, "PW6B95-D3(BJ)": -39.1, "PBE0-D3(BJ)": -44.4, "r²SCAN-D4": -40.5}, {"member": "HfCpCl3 + Si(NH2)3 → HfCpCl2 + SiCl(NH2)3 (Cp is cyclopentadienyl, C5H5)", "note": "Its own record has doubts.", "ωB97M-V": -22.4, "PW6B95-D3(BJ)": -7.8, "PBE0-D3(BJ)": -8.7, "r²SCAN-D4": -4.2}, {"member": "HfI4 + Si(NH2)3 → HfI3 + SiI(NH2)3", "note": "The pair has a bound form at -163 kJ/mol in ωB97M-V, far under both the free reactants and the products. Unless only a cap holds that, the molecule may stay on the site instead, or react in another way. Its own record has other doubts.", "ωB97M-V": -9.8, "PW6B95-D3(BJ)": 13.8, "PBE0-D3(BJ)": 10.5, "r²SCAN-D4": 14.1}, {"member": "MoCl5 + Si(NH2)3 → MoCl4 + SiCl(NH2)3 (MoCl4 as a triplet)", "note": "The pair has a bound form at -479 kJ/mol in ωB97M-V, far under both the free reactants and the products. Unless only a cap holds that, the molecule may stay on the site instead, or react in another way.", "ωB97M-V": -350.7, "PW6B95-D3(BJ)": -314.9, "PBE0-D3(BJ)": -310.9, "r²SCAN-D4": -285.3}, {"member": "MoF6 + Si(NH2)3 → MoF5 + SiF(NH2)3", "note": "The pair has a bound form at -475 kJ/mol in ωB97M-V, far under both the free reactants and the products. Unless only a cap holds that, the molecule may stay on the site instead, or react in another way.", "ωB97M-V": -347.3, "PW6B95-D3(BJ)": -324.8, "PBE0-D3(BJ)": -308.5, "r²SCAN-D4": -256.8}, {"member": "MoH2Cp2 + Si(NH2)3 → MoHCp2 + SiH(NH2)3 (Cp is cyclopentadienyl, C5H5)", "note": "Its own record has doubts.", "ωB97M-V": -127.4, "PW6B95-D3(BJ)": -113.2, "PBE0-D3(BJ)": -107.5, "r²SCAN-D4": -98.8}, {"member": "MoO2(acac)2 + Si(NH2)3 → MoO(acac)2 + Si(O)(NH2)3 (acac is acetylacetonate, C5H7O2)", "note": "The pair has a bound form at -380 kJ/mol in ωB97M-V, far under both the free reactants and the products. Unless only a cap holds that, the molecule may stay on the site instead, or react in another way. Its own record has other doubts.", "ωB97M-V": -21.8, "PW6B95-D3(BJ)": 7.6, "PBE0-D3(BJ)": 25.5, "r²SCAN-D4": 81.3}, {"member": "MoO2Br2 + Si(NH2)3 → MoO2Br + SiBr(NH2)3", "note": "The pair has a bound form at -257 kJ/mol in ωB97M-V, far under both the free reactants and the products. Unless only a cap holds that, the molecule may stay on the site instead, or react in another way. Its own record has other doubts.", "ωB97M-V": -99.8, "PW6B95-D3(BJ)": -73.2, "PBE0-D3(BJ)": -67.7, "r²SCAN-D4": -48.3}, {"member": "MoO2Br2 + Si(NH2)3 → MoOBr2 + Si(O)(NH2)3 (MoOBr2 as a triplet)", "note": "The pair has a bound form at -390 kJ/mol in ωB97M-V, far under both the free reactants and the products. Unless only a cap holds that, the molecule may stay on the site instead, or react in another way. Its own record has other doubts.", "ωB97M-V": 43.8, "PW6B95-D3(BJ)": 70.2, "PBE0-D3(BJ)": 77.6, "r²SCAN-D4": 112.5}, {"member": "MoOF4 + Si(NH2)3 → MoF4 + Si(O)(NH2)3 (MoF4 as a triplet)", "note": "The pair has a bound form at -359 kJ/mol in ωB97M-V, far under both the free reactants and the products. Unless only a cap holds that, the molecule may stay on the site instead, or react in another way. Its own record has other doubts.", "ωB97M-V": 28.9, "PW6B95-D3(BJ)": 46.4, "PBE0-D3(BJ)": 60.5, "r²SCAN-D4": 113.7}, {"member": "MoOF4 + Si(NH2)3 → MoOF3 + SiF(NH2)3", "note": "The pair has a bound form at -444 kJ/mol in ωB97M-V, far under both the free reactants and the products. Unless only a cap holds that, the molecule may stay on the site instead, or react in another way. Its own record has other doubts.", "ωB97M-V": -276.6, "PW6B95-D3(BJ)": -256.7, "PBE0-D3(BJ)": -241.0, "r²SCAN-D4": -199.3}, {"member": "RuO4 + Si(NH2)3 → RuO3 + Si(O)(NH2)3", "note": "The pair has a bound form at -423 kJ/mol in ωB97M-V, far under both the free reactants and the products. Unless only a cap holds that, the molecule may stay on the site instead, or react in another way. Its own record has other doubts.", "ωB97M-V": -193.8, "PW6B95-D3(BJ)": -149.2, "PBE0-D3(BJ)": -123.2, "r²SCAN-D4": -62.9}, {"member": "SiCl(CH3)3 + Si(NH2)3 → Si(CH3)3 + SiCl(NH2)3", "ωB97M-V": -6.0, "PW6B95-D3(BJ)": -4.9, "PBE0-D3(BJ)": -5.8, "r²SCAN-D4": -4.7}, {"member": "SiCl3(CH2CH2CH3) + Si(NH2)3 → SiCl2(CH2CH2CH3) + SiCl(NH2)3", "ωB97M-V": -31.6, "PW6B95-D3(BJ)": -32.0, "PBE0-D3(BJ)": -30.7, "r²SCAN-D4": -30.0}, {"member": "WCl5 + Si(NH2)3 → WCl4 + SiCl(NH2)3 (WCl4 as a triplet)", "note": "The pair has a bound form at -373 kJ/mol in ωB97M-V, far under both the free reactants and the products. Unless only a cap holds that, the molecule may stay on the site instead, or react in another way. Its own record has other doubts.", "ωB97M-V": -263.3, "PW6B95-D3(BJ)": -234.2, "PBE0-D3(BJ)": -232.3, "r²SCAN-D4": -216.5}, {"member": "WF6 + Si(NH2)3 → WF5 + SiF(NH2)3", "note": "The pair has a bound form at -353 kJ/mol in ωB97M-V, far under both the free reactants and the products. Unless only a cap holds that, the molecule may stay on the site instead, or react in another way. Its own record has other doubts.", "ωB97M-V": -202.8, "PW6B95-D3(BJ)": -183.7, "PBE0-D3(BJ)": -171.6, "r²SCAN-D4": -134.8}], "agreement": {"margin": 4.0, "all methods": {"on_each_member's_sign": {"agree": 16, "disagree": 3}, "on_each_pair's_order": {"agree": 155, "disagree": 9, "too_close_to_tell": 7}}, "PW6B95-D3(BJ) against ωB97M-V": {"on_each_member's_sign": {"agree": 16, "disagree": 2, "too_close_to_tell": 1}, "on_each_pair's_order": {"agree": 162, "disagree": 2, "too_close_to_tell": 7}, "mean_difference": 20.0, "mean_absolute_difference_as_percent_of_the_mean_size": 16.5, "mean_absolute_difference_in_changes_between_members_as_percent_of_their_mean_size": 8.7}, "PBE0-D3(BJ) against ωB97M-V": {"on_each_member's_sign": {"agree": 16, "disagree": 3}, "on_each_pair's_order": {"agree": 160, "disagree": 4, "too_close_to_tell": 7}, "mean_difference": 26.5, "mean_absolute_difference_as_percent_of_the_mean_size": 21.9, "mean_absolute_difference_in_changes_between_members_as_percent_of_their_mean_size": 13.4}, "r²SCAN-D4 against ωB97M-V": {"on_each_member's_sign": {"agree": 16, "disagree": 3}, "on_each_pair's_order": {"agree": 155, "disagree": 8, "too_close_to_tell": 8}, "mean_difference": 48.9, "mean_absolute_difference_as_percent_of_the_mean_size": 40.4, "mean_absolute_difference_in_changes_between_members_as_percent_of_their_mean_size": 30.2}}}, {"quantity": "the enthalpy of the fastest path's highest saddle over the free reactants at 298 K, in kJ/mol", "methods_and_checks": ["Single points in def2-TZVPD in PySCF, on ωB97X-D3(BJ) structures (or in a few cases ωB97X-V's) that the learned potential OrbMol-v2 proposed, with harmonic thermal terms. Each is one reaction of free molecules in the gas, which was listed by rule, and the pair may react faster in another way. Against measurements on small molecules, ωB97M-V missed three of our five marks. Its reaction enthalpies are off by 7 kJ/mol on average (8%) in 27 cases with no transition metal, which passed, and by 20 (24%) in 14 with one, which missed. Its 16 rates of abstraction are off threefold on average, which passed. Its 12 other rates are off twentyfold, and their changes between like cases by 106%, which missed. The worst are its only two of transition metals: Ti(NMe2)4 with NH3 is ten million times too slow, for no known reason, and Fe(CO)4 with H2, which changes spin, 20,000 times too fast. Its 20 activation energies are off by 7 kJ/mol (42%), which missed. In that order CCSD(T), which lacks that Ti case, is off by 6%, 16%, elevenfold, eightfold and 21%. Four more cases have no calculated rate. Nearly all the rates are of silanes and germanes, and none is of Mo, W, Ru, Rh or Ir, nor of an exchange between centres, a silylation, an addition to an oxo or a transfer of O. The second reactant is a small molecule that stands for one site of a surface, and its other groups only cap the bonds that would go on into the solid. It's free in the gas, so it lacks the solid's stiffness, crowding and neighbouring sites, and a cap that bends round and binds can set a value or a trend. Each molecule is taken as a monomer, though some dimerise, as many of Al's do. No site's model was checked against a measurement on a surface. So a small difference between two sites may be chance."], "members": [{"member": "HCl + Si(NH2)3 → H + SiCl(NH2)3", "ωB97M-V": 31.2, "PW6B95-D3(BJ)": 24.8, "PBE0-D3(BJ)": 18.4, "r²SCAN-D4": 11.0}, {"member": "HF + Si(NH2)3 → H + SiF(NH2)3", "ωB97M-V": 29.7, "PW6B95-D3(BJ)": 30.3, "PBE0-D3(BJ)": 30.5, "r²SCAN-D4": 14.9}, {"member": "HfCl4 + Si(NH2)3 → HfCl3 + SiCl(NH2)3", "note": "The highest saddle is also held by another of the model's groups (Hf–N 2.37 Å, order 0.38). Unless that is a neighbouring group of the site itself, a surface may not offer it, so the saddle may lie too low. Its own record has other doubts.", "ωB97M-V": -74.9, "PW6B95-D3(BJ)": -74.2, "PBE0-D3(BJ)": -75.3, "r²SCAN-D4": -67.2}, {"member": "HfCpCl3 + Si(NH2)3 → HfCpCl2 + SiCl(NH2)3 (Cp is cyclopentadienyl, C5H5)", "note": "The highest saddle is also held by another of the model's groups (Hf–N 2.40 Å, order 0.43). Unless that is a neighbouring group of the site itself, a surface may not offer it, so the saddle may lie too low. Its own record has other doubts.", "ωB97M-V": -18.3, "PW6B95-D3(BJ)": -19.0, "PBE0-D3(BJ)": -9.5, "r²SCAN-D4": 3.4}, {"member": "HfI4 + Si(NH2)3 → HfI3 + SiI(NH2)3", "note": "The highest saddle is also held by another of the model's groups (Hf–N 2.37 Å, order 0.40). Unless that is a neighbouring group of the site itself, a surface may not offer it, so the saddle may lie too low. Its own record has other doubts.", "ωB97M-V": -98.1, "PW6B95-D3(BJ)": -92.5, "PBE0-D3(BJ)": -93.4, "r²SCAN-D4": -74.0}, {"member": "MoCl5 + Si(NH2)3 → MoCl4 + SiCl(NH2)3 (MoCl4 as a triplet)", "note": "Its path has no saddle, so no barrier was found beyond the reaction's own enthalpy."}, {"member": "MoF6 + Si(NH2)3 → MoF5 + SiF(NH2)3", "note": "Its path has no saddle, so no barrier was found beyond the reaction's own enthalpy."}, {"member": "MoH2Cp2 + Si(NH2)3 → MoHCp2 + SiH(NH2)3 (Cp is cyclopentadienyl, C5H5)", "note": "Its own record has doubts.", "ωB97M-V": -62.0, "PW6B95-D3(BJ)": -55.7, "PBE0-D3(BJ)": -44.5, "r²SCAN-D4": -36.2}, {"member": "MoOF4 + Si(NH2)3 → MoOF3 + SiF(NH2)3", "note": "Its path has no saddle, so no barrier was found beyond the reaction's own enthalpy. Its own record has doubts."}, {"member": "RuO4 + Si(NH2)3 → RuO3 + Si(O)(NH2)3", "note": "Its path has no saddle, so no barrier was found beyond the reaction's own enthalpy. Its own record has doubts."}, {"member": "SiCl(CH3)3 + Si(NH2)3 → Si(CH3)3 + SiCl(NH2)3", "ωB97M-V": 53.8, "PW6B95-D3(BJ)": 43.0, "PBE0-D3(BJ)": 42.6, "r²SCAN-D4": 44.2}, {"member": "SiCl3(CH2CH2CH3) + Si(NH2)3 → SiCl2(CH2CH2CH3) + SiCl(NH2)3", "ωB97M-V": 34.4, "PW6B95-D3(BJ)": 22.4, "PBE0-D3(BJ)": 22.3, "r²SCAN-D4": 25.1}, {"member": "WCl5 + Si(NH2)3 → WCl4 + SiCl(NH2)3 (WCl4 as a triplet)", "note": "Its path has no saddle, so no barrier was found beyond the reaction's own enthalpy. Its own record has doubts."}, {"member": "WF6 + Si(NH2)3 → WF5 + SiF(NH2)3", "note": "Its path has no saddle, so no barrier was found beyond the reaction's own enthalpy. Its own record has doubts."}], "agreement": {"margin": 4.0, "all methods": {"on_each_member's_sign": {"agree": 7, "disagree": 0, "too_close_to_tell": 1}, "on_each_pair's_order": {"agree": 25, "disagree": 1, "too_close_to_tell": 2}}, "PW6B95-D3(BJ) against ωB97M-V": {"on_each_member's_sign": {"agree": 8, "disagree": 0}, "on_each_pair's_order": {"agree": 25, "disagree": 1, "too_close_to_tell": 2}, "mean_difference": -2.09, "mean_absolute_difference_as_percent_of_the_mean_size": 10.7, "mean_absolute_difference_in_changes_between_members_as_percent_of_their_mean_size": 12.0}, "PBE0-D3(BJ) against ωB97M-V": {"on_each_member's_sign": {"agree": 8, "disagree": 0}, "on_each_pair's_order": {"agree": 25, "disagree": 1, "too_close_to_tell": 2}, "mean_difference": -0.587, "mean_absolute_difference_as_percent_of_the_mean_size": 17.0, "mean_absolute_difference_in_changes_between_members_as_percent_of_their_mean_size": 18.9}, "r²SCAN-D4 against ωB97M-V": {"on_each_member's_sign": {"agree": 7, "disagree": 0, "too_close_to_tell": 1}, "on_each_pair's_order": {"agree": 26, "disagree": 0, "too_close_to_tell": 2}, "mean_difference": 3.18, "mean_absolute_difference_as_percent_of_the_mean_size": 33.1, "mean_absolute_difference_in_changes_between_members_as_percent_of_their_mean_size": 32.4}}}]}